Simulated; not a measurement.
{"what": "One Ar atom of 25 eV hits bare Cu(111), after adding 9.1 Cl per nm², along the normal, as an ion from a plasma would", "aimed_at": "a point 0.1 Å from the middle of the widest gap between the top atoms", "series": "Other records change one of the energy, the projectile, the angle, the aim and the surface.", "method": "Born–Oppenheimer dynamics on r²SCAN forces from plane-wave PAW DFT in VASP, at a cutoff of 400 eV, with the PAW files Cu, Cl_h and Ar_GW, the Γ point, Gaussian smearing of 0.2 eV and no dipole correction. Our script moved the atoms by velocity Verlet, with a varying time step. The slab was relaxed in r²SCAN, to forces of 0.04 eV/Å, and starts at rest, with no thermal or zero-point motion. The Ar arrives as a neutral atom with 25 eV far from the surface, and stands for an ion that has been neutralised on its way in. The atoms at the slab's back are on weak springs, with friction and a mass of at least 16 daltons, so that they take up the shock as a deep solid would. Atoms over 5.6 Å to the side of the first contact have a weaker friction, which takes up what would have spread sideways, unless the projectile has touched them or they're off their sites. Spin-polarised states are tried as atoms come loose, but only for H and for those with two or more unpaired electrons when free, and not always for fast ones, which can be taken out from 1 Å beyond a bond's length. If a trial's state is lower, and the atom or group that gains the moment is loose, that gets the difference back as motion, having been pulled back by too high a state. Otherwise the difference is lost. Whatever comes clear of the slab is taken out of the cell, and its energy is corrected for the rest of its way by calculating it and the slab apart. The run ends 60 fs after the last atom had 1 eV or was on its way out, or at a limit of time or steps. It goes on for up to 510 fs after the hardest collision while a halogen, or a projectile heavier than He, is driven in and most of the energy is potential, since it may then rebound. This one first stopped at 182 fs, and was continued in case a displaced atom had been slow only at its turning point. If a bond has changed, an atom other than H is over 2 Å from its place, or the slab has gained or lost an atom, it's then relaxed with its back held, which is a sudden quench.", "surface": "The slab was cut from the bulk crystal, with 5 atomic layers. The lowest 2 are held at the bulk's places. The modified layer is the lowest of 12,209 structures that a search on learned potentials tried, of which r²SCAN+rVV10 in our DFT code relaxed and ranked the best. It needn't be the form that a plasma leaves. For this impact it was repeated sideways, to 3 times the area. The cell is Cu₁₈₀Cl₁₈, over 198 Å², and 10.1 Å thick. Here only 36 atoms count as its back, and the rest are free. Before the impact, as judged by distance, 18 of the cell's 18 Cl atoms are already bonded to the host.", "known_errors": "This is one trajectory, and no yield or mean. The first collision changes smoothly with the aim and the energy, but what leaves and what damage stays can change wholly with a shift of a few tenths of an Å, as a real surface's vibrations would bring. The surface is undamaged, where one under a plasma is soon disordered. The electrons stay in their ground state, so an ion's neutralisation energy and any heating of the electrons are left out. Along the part of its path that lies no more than 1 Å outside the slab, Lindhard and Scharff's formula puts the projectile's loss to them at 2.2 eV (9% of its energy), which is only a rough guide for so slow an atom. The usual cells' sizes and frictions were tested with the learned potential NEP89 and a ZBL repulsion, on 780 impacts of Ar at 25 to 75 eV on 13 surfaces, against cells of about 800 to 1,500 atoms, which for the amorphous ones were wider but no deeper. The projectile's fate was the same in 97%, and the energy that it kept differed by a mean 0.4% of the impact's. Where either cell lost an atom off its top, both lost as many in about 70%. The counts of broken bonds differed by 28% of their mean. This sort of impact hasn't been checked against measurements.", "doubts": ["Some of these results are doubtful; see the notes after them."], "depths": "Depths count down from the host's top, which is the highest atom of its own elements in the slab at rest, outside any loose molecule, and are negative above that. Bonds are judged by distance.", "first_atoms_near_the_line_of_flight_in_r²SCAN": [{"atom": "Cu", "depth_Å": 0.5, "off_the_line_by_Å": 0.09, "bonded_to": "9 Cu", "its_shortest_bond_Å": 2.45, "Bader_charge_e": 0.06}, {"atom": "Cu", "depth_Å": 2.46, "off_the_line_by_Å": 1.39, "bonded_to": "12 Cu", "its_shortest_bond_Å": 2.45, "Bader_charge_e": 0.02}, {"atom": "Cu", "depth_Å": 2.46, "off_the_line_by_Å": 1.5, "bonded_to": "12 Cu", "its_shortest_bond_Å": 2.45, "Bader_charge_e": 0.02}, {"atom": "Cu", "depth_Å": 2.46, "off_the_line_by_Å": 1.55, "bonded_to": "12 Cu", "its_shortest_bond_Å": 2.45, "Bader_charge_e": 0.02}], "outcome_in_r²SCAN": "The Ar is reflected, and keeps 3.41 eV (13.6% of its energy). Nothing else leaves within 539 fs. No bond is left broken or new.", "the_trajectory_in_r²SCAN": {"fs": 539, "steps": 150, "the_projectile's_greatest_depth_Å": -0.73, "its_closest_approaches_Å": {"Cl": 3.08, "Cu": 1.38}, "what_came_clear": [{"what": "Ar", "through": "the top", "clear_after_fs": 124, "kinetic_energy_far_away_eV": 3.41, "degrees_from_the_normal": 0, "turned_by_degrees": 180, "cost_of_the_rest_of_its_way_when_taken_out_eV": 0.03}], "greatest_kinetic_energy_of_one_of_the_slab's_atoms_eV": {"Cu": {"in_the_trajectory": 18.35, "from_a_head-on_collision_of_two_free_atoms": 23.7}, "Cl": {"in_the_trajectory": 0.13, "from_a_head-on_collision_of_two_free_atoms": 24.91}}, "where_the_energy_is_at_the_end_eV": {"the_motion_of_all_that_left": 3.41, "the_motion_of_all_that_stayed": 4.32, "potential_energy": 4.81, "taken_up_by_friction": 12.97, "lost_by_the_total's_error": -0.51}, "some_steps": {"columns": ["fs", "the projectile's depth, Å", "its kinetic energy, eV", "its nearest atom, Å", "the slab's kinetic energy, eV", "the potential energy, eV"], "rows": [[1.2, -3.49, 25.06, "Cl 3.73", 0.0, -0.06], [7.1, -2.84, 25.02, "Cu 3.34", 0.0, -0.03], [13.0, -2.19, 24.81, "Cu 2.69", 0.0, 0.17], [19.0, -1.54, 23.78, "Cu 2.04", 0.01, 1.17], [25.5, -0.91, 11.59, "Cu 1.45", 1.21, 12.18], [28.3, -0.75, 1.88, "Cu 1.38", 6.92, 16.4], [46.6, -1.19, 2.75, "Cu 2.83", 11.67, 10.8], [62.5, -1.79, 3.1, "Cl 3.08", 14.35, 7.65], [79.1, -2.44, 3.31, "Cl 3.20", 11.27, 10.59], [95.2, -3.09, 3.43, "Cl 3.47", 10.34, 11.42], [111.1, -3.74, 3.45, "Cl 3.82", 8.79, 12.7], [154.8, null, null, null, 6.97, 10.56], [516.5, null, null, null, 4.33, 5.1]]}}, "the_hardest_collision": {"about": "The step with the greatest force on the projectile, before anything had left. Its potential energy counts from the slab at rest and the projectile far away, and is a single point in each method on r²SCAN's structures. ", "fs": 28.3, "depth_Å": -0.75, "nearest_atom": "Cu", "distance_Å": 1.38, "r²SCAN_force_eV_per_Å": 69.5, "the_projectile's_kinetic_energy_eV": 1.88, "potential_energy_eV": {"r²SCAN": 16.4, "r²SCAN+rVV10": 16.14, "PBEsol": 15.81, "RPBE": 17.55}, "the_methods'_spread": "1.74 eV, which is 7% of the impact's energy"}, "starting_structure": {"about": "36 atoms at and beneath the first contact, relaxed in r²SCAN. All places are in Cartesian Å, with x and y from the aim, and z from the host's top. The line of flight crosses x = y = 0 at z = 0.00.", "cell": [[13.081, 7.553, 0.0], [-13.081, 7.553, 0.0], [0.0, 0.0, 24.1]], "atoms": ["Cl 3.01 -1.08 1.57", "Cl -0.74 3.19 1.57", "Cl -2.56 -2.19 1.56", "Cl 2.38 2.14 1.54", "Cl 0.54 -3.25 1.54", "Cl -3.21 1.03 1.54", "Cu 4.26 -2.54 0.00", "Cu 4.26 2.49 -0.08", "Cu 2.09 -3.79 -0.22", "Cu -4.44 -0.04 -0.23", "Cu 4.27 -0.03 -0.23", "Cu 2.08 3.74 -0.23", "Cu -2.28 3.76 -0.23", "Cu -2.29 -3.81 -0.23", "Cu 2.04 -1.28 -0.41", "Cu -0.08 2.44 -0.41", "Cu -2.24 -1.26 -0.42", "Cu 2.05 1.19 -0.42", "Cu -0.11 -2.51 -0.43", "Cu -2.22 1.22 -0.42", "Cu -0.09 -0.03 -0.50", "Cu 3.59 -1.29 -2.32", "Cu -0.84 3.78 -2.32", "Cu -3.03 -2.58 -2.32", "Cu 3.58 1.23 -2.35", "Cu -3.02 2.52 -2.34", "Cu -0.84 -3.84 -2.35", "Cu -3.00 -0.03 -2.41", "Cu 1.36 2.48 -2.41", "Cu 1.37 -2.54 -2.41", "Cu 1.39 -0.03 -2.46", "Cu -0.83 1.25 -2.46", "Cu -0.83 -1.30 -2.46", "Cu 0.64 1.23 -4.48", "Cu 0.63 -1.28 -4.48", "Cu -1.54 -0.02 -4.49"]}, "notes_on_the_results": {"doubts": ["The total energy rose by up to 0.53 eV (2% of the impact's energy)."]}, "run_times": ["r²SCAN relaxation in VASP (198 atoms): 5,677 s on 32 vCPUs (Intel Xeon).", "single points of a free atom or molecule in VASP, in several spin states (r²SCAN) (1 atoms): 32 s on 16 vCPUs (AMD EPYC).", "a leg of a r²SCAN trajectory in VASP, 5 runs (199 atoms): 9,263 to 12,454 s each on 32 vCPUs (AMD EPYC, Intel Xeon).", "r²SCAN relaxation in VASP, after an impact, 2 runs (198 atoms): 6,141 to 8,700 s each on 32 vCPUs (AMD EPYC, Intel Xeon).", "single points in VASP (r²SCAN, r²SCAN+rVV10, PBEsol, RPBE), 2 runs (198 to 199 atoms): 2,354 to 3,278 s each on 32 vCPUs (AMD EPYC, Intel Xeon).", "single points of a free atom or molecule in VASP, in several spin states (r²SCAN, r²SCAN+rVV10, PBEsol, RPBE) (1 atoms): 54 s on 16 vCPUs (AMD EPYC).", "r²SCAN single point in VASP, with Bader's charges by critic2 (198 atoms): 3,346 s on 32 vCPUs (AMD EPYC)."]}